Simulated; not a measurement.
{"formula": "CuTa2F12", "space_group": "P-1", "property": "effective masses", "method": {"name": "r²SCAN+rVV10 without spin–orbit coupling or phonons, as the bare bands' conductivity masses, averaged over each edge's carriers at 300 K", "program": "The DFT code and BoltzTraP2 26.3.1", "known_error": "We have no test on magnets or on bands as narrow as its electrons' and holes', whose masses depend strongly on the functional, and whose real carriers often hop as small polarons."}, "notes": ["A carrier's mass is the harmonic mean over directions.", "The distance to the next band is the least at one k-point, among the states within 0.1 eV of the edge.", "A density-of-states mass is that of one band with both spins which would hold as many carriers.", "The moments are held in their order, which a real crystal may have lost at 300 K. Another order, even of nearly the same energy, can halve or double a heavy mass.", "Values are capped at 50 mₑ. A heavier mass is only rough, and the interpolation's noise can make it far too light.", "Coordinates of k are in the reciprocal axes of the conventional cell.", "The remaining notes are on the crystal's structure and ground state.", "Without a U, the gap in r²SCAN+rVV10 of a compound with moments on an open d shell can be several times too narrow.", "r²SCAN+rVV10 can choose the wrong magnetic order, or give one to a crystal that really has none."], "caution": "Some of these results are doubtful; see the notes after them.", "values": {"electron_mass_mₑ": "over 50", "electron_masses_by_direction_mₑ": {"at 3° from b": "over 50", "at 14° from [10−1]": "over 50", "at 21° from [1−11]": "over 50"}, "electron_mass_within_layers_mₑ": "over 50", "electron_density_of_states_mass_mₑ": 29, "effective_density_of_conduction_states_at_300_K_per_cm3": 3.9e+21, "conduction_bottom_at": "near k = (0.39, 0.28, −0.08)", "distance_to_the_next_conduction_band_of_its_spin_eV": 2.99, "distance_to_the_conduction_bottom_of_the_other_spin_eV": 3.0, "hole_mass_mₑ": "over 50", "hole_masses_by_direction_mₑ": {"at 4° from a": "over 50", "at 10° from the normal to the ac plane": "over 50", "at 7° from the normal to the ab plane": "over 50"}, "hole_mass_within_layers_mₑ": "over 50", "hole_density_of_states_mass_mₑ": 22, "effective_density_of_valence_states_at_300_K_per_cm3": 2.5e+21, "valence_top_at": "zone-boundary point k = (0.5, 0, 0)", "distance_to_the_next_valence_band_of_its_spin_eV": 0.93, "distance_to_the_valence_top_of_the_other_spin_eV": 0.85}, "structure": {"cell": {"a": 4.951, "b": 5.317, "c": 8.668, "alpha": 75.48, "beta": 87.96, "gamma": 62.98}, "sites": [["Cu", "1a", 0, 0, 0], ["Ta", "2i", 0.2236, 0.5142, 0.728], ["F", "2i", 0.1943, 0.2554, 0.2778], ["F", "2i", 0.1874, 0.2486, 0.9313], ["F", "2i", 0.1938, 0.2623, 0.6244], ["F", "2i", 0.2497, 0.7437, 0.8729], ["F", "2i", 0.29, 0.7452, 0.5494], ["F", "2i", 0.3496, 0.7205, 0.2055]], "relaxed_in": "r²SCAN+rVV10", "starting_structure": "a guess, made by putting other elements into another crystal's structure, and relaxing or resizing it with learned potentials"}, "ground_state": {"method": "r²SCAN+rVV10", "program": "dft", "energy_above_hull_meV_per_atom": 0, "magnetic_order": "ferromagnetic", "kind_of_order_is_decided_in_this_method": false}, "notes_on_the_results": {"notes": ["The conduction band comes within 0.02 eV of its bottom at a point near k = (0.55, 0.28, 0.1) too.", "Electrons, whose edge lies at a point near k = (0.39, 0.28, −0.08): 310 mₑ at 3° from b, 1400 at 14° from [10−1] and 4600 at 21° from [1−11], with a harmonic mean of 710. Within the layers the mass runs from 310 mₑ at 3° from b to 2100 at 6° from the normal to the bc plane, with a harmonic mean of 540. Their band comes within 0.02 eV of that edge at a point near k = (0.55, 0.28, 0.1), where the gap counts as direct. Their density-of-states mass, that of one band with both spins which would hold as many carriers as all their valleys do, is 28.7 mₑ. At the edge's own wavevector, the next band of its spin lies 3.08 eV higher. Among the states within 0.1 eV of the edge, that vertical distance falls to about 2.99 eV. The other spin's edge lies about 3.00 eV higher.", "The valence band comes within 0.02 eV of its top at a point near k = (0.55, 0.28, 0.1) too.", "Holes, whose edge lies at the zone-boundary point k = (0.5, 0, 0): 50 mₑ at 4° from a, 550 at 10° from the normal to the ac plane and 2000 at 7° from the normal to the ab plane, with a harmonic mean of 130. Within the layers the mass runs from 50 mₑ at 4° from a to 560 at 16° from the normal to the ac plane, with a harmonic mean of 92. Their band comes within 0.02 eV of that edge at a point near k = (0.55, 0.28, 0.1), where the gap counts as direct. Their density-of-states mass, that of one band with both spins which would hold as many carriers as all their valleys do, is 21.7 mₑ. At the edge's own wavevector, the next band of its spin lies 0.96 eV lower. Among the states within 0.1 eV of the edge, that vertical distance falls to about 0.93 eV. The other spin's edge lies about 0.85 eV lower.", "The gap of these bands, 1.42 eV, is well under HSE06's, 4.98, but HSE06 can overstate the gaps of such compounds, so either may be the nearer.", "The remaining notes are on the crystal's structure and ground state.", "The magnetic order is undecided, since the lowest states are too close to rank with confidence."]}, "run_times": {"this_property": ["r²SCAN+rVV10 single point with band energies, 5 runs (15 atoms, 224 k-points, spin-polarised): from 20 s (bands at 1 k-point) to 39 s (bands at 320 k-points) on 16 vCPUs (AMD EPYC), summing to 2.3 min.", "BoltzTraP2, band interpolation and Boltzmann transport (15 atoms, 2 bands, 146 irreducible k-points): 2 s on 4 vCPUs (AMD EPYC).", "Together these used 37 vCPU-minutes."]}}